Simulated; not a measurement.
{"series": "Interstitials diffusing along the Σ3 (112)[1-10] symmetric tilt boundary of CoAl (CsCl type)", "what_changes": "the moving element", "about": "These values are gathered from the members' own records, and the series may have further members that aren't given here. A pair of members is compared in the methods that have both. The methods disagree on it if two put it in opposite orders, each by more than any stated margin, and it's otherwise too close to tell if one is within that margin. Signs are counted likewise. A percentage is null where the mean size is within the margin. Agreement between methods doesn't show that they're right.", "quantities": [{"quantity": "migration barrier in the easiest direction, in eV", "methods_and_checks": ["Each migration barrier counts from the lowest state in its own cell, so a boundary that binds the mover can have a higher one than the crystal and still carry more. A migration barrier leaves out the cost of forming the defect. Antisites weren't sought beside a guest, while one of the host's own defects stands for any small group that was found with that atom less or more. Too few measurements could be compared to pass or fail our migration barriers in conducting compounds. The mean error of r²SCAN was 1.56 eV for 3 loosely measured activation energies of guests in films of TiN (205% of their size, with all of ours too high). Such measurements disagree widely, and a film may have open gaps between its grains."], "members": [{"member": "B as an interstitial"}, {"member": "C as an interstitial"}, {"member": "O as an interstitial"}, {"member": "F as an interstitial"}, {"member": "the Al interstitial"}, {"member": "the Co interstitial"}]}, {"quantity": "segregation energy of the lowest state, in eV (negative where it's bound)", "methods_and_checks": [{"for": ["B as an interstitial", "C as an interstitial", "O as an interstitial", "F as an interstitial", "the Co interstitial"], "about": "Each migration barrier counts from the lowest state in its own cell, so a boundary that binds the mover can have a higher one than the crystal and still carry more. A migration barrier leaves out the cost of forming the defect. Antisites weren't sought beside a guest, while one of the host's own defects stands for any small group that was found with that atom less or more. Too few measurements could be compared to pass or fail our migration barriers in conducting compounds. The mean error of r²SCAN was 1.56 eV for 3 loosely measured activation energies of guests in films of TiN (205% of their size, with all of ours too high). Such measurements disagree widely, and a film may have open gaps between its grains."}, {"for": ["the Al interstitial"], "about": "Each migration barrier counts from the lowest state in its own cell, so a boundary that binds the mover can have a higher one than the crystal and still carry more. A migration barrier leaves out the cost of forming the defect. Antisites weren't sought beside a guest, while one of the host's own defects stands for any small group that was found with that atom less or more. Too few measurements could be compared to pass or fail our migration barriers in conducting compounds. The mean error of r²SCAN was 1.56 eV for 3 loosely measured activation energies of guests in films of TiN (205% of their size, with all of ours too high). Such measurements disagree widely, and a film may have open gaps between its grains."}], "members": [{"member": "B as an interstitial"}, {"member": "C as an interstitial"}, {"member": "O as an interstitial"}, {"member": "F as an interstitial"}, {"member": "the Al interstitial"}, {"member": "the Co interstitial"}]}, {"quantity": "migration barrier in the easiest direction less the perfect crystal's, in eV", "methods_and_checks": ["Each migration barrier counts from the lowest state in its own cell, so a boundary that binds the mover can have a higher one than the crystal and still carry more. A migration barrier leaves out the cost of forming the defect. Antisites weren't sought beside a guest, while one of the host's own defects stands for any small group that was found with that atom less or more. Too few measurements could be compared to pass or fail our migration barriers in conducting compounds. The mean error of r²SCAN was 1.56 eV for 3 loosely measured activation energies of guests in films of TiN (205% of their size, with all of ours too high). Such measurements disagree widely, and a film may have open gaps between its grains."], "members": [{"member": "B as an interstitial"}, {"member": "C as an interstitial"}, {"member": "O as an interstitial"}, {"member": "F as an interstitial"}, {"member": "the Al interstitial"}, {"member": "the Co interstitial"}]}, {"quantity": "activation energy of that mover's dilute flux in the easiest direction less the perfect crystal's, in eV (with the segregation energy counted)", "methods_and_checks": [{"for": ["B as an interstitial", "C as an interstitial", "O as an interstitial", "F as an interstitial", "the Co interstitial"], "about": "Each migration barrier counts from the lowest state in its own cell, so a boundary that binds the mover can have a higher one than the crystal and still carry more. A migration barrier leaves out the cost of forming the defect. Antisites weren't sought beside a guest, while one of the host's own defects stands for any small group that was found with that atom less or more. Too few measurements could be compared to pass or fail our migration barriers in conducting compounds. The mean error of r²SCAN was 1.56 eV for 3 loosely measured activation energies of guests in films of TiN (205% of their size, with all of ours too high). Such measurements disagree widely, and a film may have open gaps between its grains."}, {"for": ["the Al interstitial"], "about": "Each migration barrier counts from the lowest state in its own cell, so a boundary that binds the mover can have a higher one than the crystal and still carry more. A migration barrier leaves out the cost of forming the defect. Antisites weren't sought beside a guest, while one of the host's own defects stands for any small group that was found with that atom less or more. Too few measurements could be compared to pass or fail our migration barriers in conducting compounds. The mean error of r²SCAN was 1.56 eV for 3 loosely measured activation energies of guests in films of TiN (205% of their size, with all of ours too high). Such measurements disagree widely, and a film may have open gaps between its grains."}], "members": [{"member": "B as an interstitial"}, {"member": "C as an interstitial"}, {"member": "O as an interstitial"}, {"member": "F as an interstitial"}, {"member": "the Al interstitial"}, {"member": "the Co interstitial"}]}]}